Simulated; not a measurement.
{"series": "Core-level shifts of the host's atoms around an interstitial guest next to a vacancy of Si in silicon", "what_changes": "the guest and the charge, and with them at times the shape or the kind of site", "about": "These values are gathered from the members' own records, and the series may have further members that aren't given here. A pair of members is compared in the methods that have both. The methods disagree on it if two put it in opposite orders, each by more than any stated margin, and it's otherwise too close to tell if one is within that margin. Signs are counted likewise. A percentage is null where the mean size is within the margin. Agreement between methods doesn't show that they're right.", "quantities": [{"quantity": "the Si 2p shift of the defect's own Si, or else of the one whose bonds it changes most, or if our count of bonds finds none, of the one within 5.5 Å that has the largest initial-state shift, against its own site in the perfect crystal (or, if it's on none, the mean of the sites), in eV", "methods_and_checks": ["Each is a ΔSCF shift in VASP, with a whole core hole, on r²SCAN's structure in a cell of 216 sites, and is positive for a higher binding energy. A small v is a vacancy. This method missed its lab check: r²SCAN's shifts of hosts' atoms were a mean 56% off those measured for the same bonds at surfaces, at interfaces and in films, mostly too large at charged defects and too small at neutral ones, and its shifts of guests were 89% off. That of Si–H in silicon had the wrong sign, and no metal's line was checked. In our tests on a few gas molecules, the frozen core of this PAW file for Si made Si 2p shifts about 10% larger than all-electron ΔSCF's in PySCF with bonds to F or Cl, and about 20% with bonds to O. With one k-point, atoms that should be alike beside a deep defect in silicon can differ in their places and shifts, and the most shifted of them is the one given. "], "members": [{"member": "v_Si–F_i(+1)", "note": "The Si is on or near a site of its own, 1.7 Å from the nearest part of the defect, and has 1 F at 1.66 Å and 3 Si at 2.33 to 2.36 Å.", "r²SCAN": 1.26, "HSE06": 1.29, "PBEsol": 1.11}, {"member": "v_Si–H_i(+1)", "note": "The Si is on or near a site of its own, 1.5 Å from the nearest part of the defect, and has 1 H at 1.48 Å and 3 Si at 2.34 Å.", "r²SCAN": 0.06, "HSE06": 0.06, "PBEsol": 0.01}], "agreement": {"margin": 0.1, "all methods": {"on_each_member's_sign": {"agree": 1, "disagree": 0, "too_close_to_tell": 1}, "on_each_pair's_order": {"agree": 1, "disagree": 0}}, "HSE06 against r²SCAN": {"on_each_member's_sign": {"agree": 1, "disagree": 0, "too_close_to_tell": 1}, "on_each_pair's_order": {"agree": 1, "disagree": 0}, "mean_difference": 0.015, "mean_absolute_difference_as_percent_of_the_mean_size": 2.3, "mean_absolute_difference_in_changes_between_members_as_percent_of_their_mean_size": 2.5}, "PBEsol against r²SCAN": {"on_each_member's_sign": {"agree": 1, "disagree": 0, "too_close_to_tell": 1}, "on_each_pair's_order": {"agree": 1, "disagree": 0}, "mean_difference": -0.1, "mean_absolute_difference_as_percent_of_the_mean_size": 15.2, "mean_absolute_difference_in_changes_between_members_as_percent_of_their_mean_size": 8.3}}}]}